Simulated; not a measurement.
{"title": "Mo dissolved in Ta₄N₅", "series": ["Guests in Ta₄N₅, between the sites", "Guests in Ta₄N₅, on the Ta site", "Mo in conducting nitrides, between the sites", "Mo in conducting nitrides, on a metal's site"], "method": "Plane-wave PAW DFT in our DFT code, in a neutral periodic cell of the ideal crystal, of fixed size, at 0 K, with no zero-point energy or spin–orbit coupling. The learned potentials PET-MAD-S 1.6 and PET-OMat-S 1.0 proposed starting structures, and give none of the values. r²SCAN relaxed them with quicker settings: a 2×2×2 k-mesh, a smearing of 0.2 eV, coarser grids, larger cores for a host's late metals, and plane waves that fade out around 390 eV. r²SCAN's energies are single points at those structures, on a 5×5×5 mesh (interpolated from a coarser one) with that cutoff at 510 eV and a search for lower electronic and magnetic states, and are extrapolated from a smearing of 0.1 eV to none. PBEsol, RPBE and optB86b-vdW gave single points on the coarse mesh, with spin only where r²SCAN has moments and with those structures stretched to each one's own lattice, and take r²SCAN's correction for the mesh. Tantalum has 13 valence electrons.", "definitions": "A solution energy is that of putting one guest atom in the crystal, and is positive where that costs energy. The guest comes from body-centred cubic Mo. A removed host atom goes to a reservoir at either of two limits. Each is where the host meets that pure element (body-centred cubic Ta; N₂ gas) or, if that comes first, where the other element's vacancies cost nothing. Each method has its own limits, which are named as in r²SCAN. These are outer bounds, which ignore antisites, the host's other compounds and any that the guest would form. A relaxation volume is by how much the defect would swell the crystal at a fixed shape (which the bulk modulus also assumes), from the cell's pressure. The strain energy is roughly what that swelling would take off the solution energy, and hasn't been taken off. A route's highest saddle includes the making of any vacancy, and so is its activation energy in equilibrium, along its easiest direction. Routes and sites that aren't listed aren't compared, and may be lower.", "known_errors": "These solution energies haven't been checked against measurements. Interstitials' barriers in compounds haven't been checked against measurements. In tests, a final mesh 1.6 times as dense moved 9 solution energies by 0.03 eV on average (0.9% of their size, and 0.06 eV at most). Cells of twice the size moved 15 solution energies by 0.05 eV on average (1.4% of their size, and 0.19 eV at most). VASP in our DFT code's place moved 9 solution energies by 0.01 eV on average (0.3% of their size, and 0.03 eV at most).", "host": {"name": "Ta₄N₅", "structure": "rock salt with ordered vacancies on a fifth of the metal sites", "space_group": "I4/m (87)", "r²SCAN lattice constants, Å": [6.864, 6.864, 4.267], "r²SCAN bulk modulus, GPa": 311, "supercell": "135 sites, at least 12.6 Å from their images", "formation energy, eV per atom": {"r²SCAN": -1.26, "PBEsol": -1.26, "RPBE": -0.89, "optB86b-vdW": -1.26}, "r²SCAN mean Bader charges, e": {"Ta": 2.19, "N": -1.75}, "r²SCAN chemical potentials, in eV from the pure elements'": {"Ta-rich": {"Ta": 0.0, "N": -2.27}, "N-rich (where Ta vacancies cost nothing)": {"Ta": -1.96, "N": -0.7}}}, "sites": {"on the Ta site": {"solution energy, eV": {"against pure Ta": {"r²SCAN": 1.71, "PBEsol": 1.77, "RPBE": 1.67, "optB86b-vdW": 1.73}, "Ta-rich": {"r²SCAN": 1.71, "PBEsol": 1.77, "RPBE": 1.67, "optB86b-vdW": 1.73}, "N-rich (where Ta vacancies cost nothing)": {"r²SCAN": -0.25, "PBEsol": -1.06, "RPBE": -0.1, "optB86b-vdW": -0.82}}, "agreement": "r²SCAN, PBEsol, RPBE and optB86b-vdW put its value against pure Ta from 1.67 to 1.77 eV, a spread of 6% of r²SCAN's value.", "in r²SCAN": {"guest's nearest atoms' distances, Å": {"N": [2.12, 2.18, 2.19, 2.19, 2.24, 2.26]}, "guest's Bader charge, e": 1.43, "guest's Bader volume, Å³": 11.8, "guest's moment, μB": 0.0, "relaxation volume, Å³": -0.7, "those distances in the perfect crystal, Å": {"N": [2.07, 2.14, 2.14, 2.17, 2.2, 2.21]}, "guest's distance from the site, Å": 0.07, "largest move of a host atom, Å": 0.1, "strain energy of the fixed cell, eV": 0.0, "atoms around the guest (x y z from it, Å)": "N 0.84 1.94 0.00; N -2.10 0.59 0.00; N 0.15 -0.22 2.17; N 0.15 -0.22 -2.17; N 2.04 -0.91 -0.01; N -0.54 -2.20 0.00; Ta -1.12 2.53 0.00; Ta -1.91 0.40 2.07; Ta -1.91 0.40 -2.07; Ta 2.73 1.10 0.01; Ta -0.70 -2.24 2.08; Ta -0.70 -2.24 -2.08; Ta 2.25 -0.83 2.11; Ta 2.25 -0.83 -2.12; Ta 1.49 -3.03 0.00"}}, "added, as an interstitial": {"solution energy, eV": {"r²SCAN": 2.03, "PBEsol": 1.66, "RPBE": 2.24, "optB86b-vdW": 1.75}, "agreement": "r²SCAN, PBEsol, RPBE and optB86b-vdW put it from 1.66 to 2.24 eV, a spread of 29% of r²SCAN's value.", "in r²SCAN": {"form": "The guest lies off the sites, 1.97 Å from the nearest.", "guest's nearest atoms' distances, Å": {"N": [2.21, 2.21, 2.21, 2.21, 2.24, 2.27]}, "guest's Bader charge, e": 1.21, "guest's Bader volume, Å³": 12.0, "guest's moment, μB": 0.64, "relaxation volume, Å³": 6.0, "atoms around the guest (x y z from it, Å)": "N 2.11 -0.63 0.16; N -2.11 0.63 0.16; N 0.63 2.11 0.16; N -0.63 -2.11 0.16; N 0.00 0.00 -2.24; N 0.00 0.00 2.27; Ta 1.93 -0.74 -2.03; Ta 0.74 1.93 -2.03; Ta -0.74 -1.93 -2.03; Ta -1.93 0.74 -2.03; Ta 1.97 -0.75 2.37; Ta 0.75 1.97 2.37; Ta -0.75 -1.97 2.37; Ta -1.97 0.75 2.37; Ta 1.55 -2.80 0.17; Ta 2.80 1.55 0.17; Ta -1.55 2.80 0.17; Ta -2.80 -1.55 0.17", "strain energy of the fixed cell, eV": 0.02}}}, "compared": {"Ta-rich": {"lowest of these sites": {"r²SCAN": "Ta site", "PBEsol": "interstitial", "RPBE": "Ta site", "optB86b-vdW": "Ta site"}, "each route's highest saddle over the guest on its lowest site, eV": {"as an interstitial": {"r²SCAN": 5.16, "PBEsol": 5.34, "RPBE": 5.24, "optB86b-vdW": 5.1}}}, "N-rich (where Ta vacancies cost nothing)": {"lowest of these sites": {"r²SCAN": "Ta site", "PBEsol": "Ta site", "RPBE": "Ta site", "optB86b-vdW": "Ta site"}, "each route's highest saddle over the guest on its lowest site, eV": {"as an interstitial": {"r²SCAN": 7.12, "PBEsol": 8.07, "RPBE": 7.01, "optB86b-vdW": 7.65}}}}, "run_times": ["r²SCAN relaxation of the perfect supercell, in our DFT code (135 atoms): 188 s on 16 vCPUs (AMD EPYC).", "r²SCAN single points at the full cutoff, on the fine mesh with a search for lower electronic states, and on the coarse mesh, in our DFT code, 6 runs (135 to 136 atoms): 647 to 2,347 s each on 16 vCPUs (AMD EPYC, AMD EPYC 9755, Intel Xeon).", "single points in PBEsol, RPBE, optB86b-vdW, in our DFT code, 3 runs (135 to 136 atoms): 196 to 6,127 s each on 8 vCPUs (AMD EPYC, Intel Xeon).", "relaxations of a reference crystal or molecule in each functional, in our DFT code, 8 runs (1 to 9 atoms): 5 to 170 s each on 8 vCPUs (AMD EPYC).", "a search for single sites' forms with the learned potential PET-MAD-S 1.6, which only proposes structures (135 atoms): 179 s on 4 vCPUs (AMD EPYC).", "r²SCAN relaxations of one site, in our DFT code (135 atoms): 623 s on 8 vCPUs (AMD EPYC).", "a search for forms and paths with the learned potential PET-MAD-S 1.6, which only proposes structures, 2 runs (136 atoms): 2,204 to 2,611 s each on 8 vCPUs (AMD EPYC).", "a stretch of the search for the lowest path, which is many r²SCAN relaxations and elastic bands, in our DFT code, 24 runs (136 atoms): 4 to 6,848 s each on 16 vCPUs (AMD EPYC, AMD EPYC 9755, Intel Xeon).", "a search for forms and paths with the learned potential PET-OMat-S 1.0, which only proposes structures (136 atoms): 2,511 s on 8 vCPUs (Intel Xeon).", "single points in HSE06, in our DFT code (136 atoms): 159 s on one H100."]}